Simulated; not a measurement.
{"material": "Pnma LaGaO₃(100) on P-43m Cu₃TaSe₄(110)", "family": "junctions of semiconductors and insulators", "design": {"substrate": "Cu3TaSe4", "film": "LaGaO3", "fit": 1}, "method": "One abrupt interface between two stoichiometric slabs in vacuum, at 0 K, with the film strained to the substrate. Indices are on the axes of each space group's standard setting. Each crystal was relaxed beforehand in r²SCAN+rVV10 in VASP. The learned potential PET-MAD ranked its faces and endings, and with D3 chose the arrangement, and but for magnetic metals and some other magnets set the film's thinning and inner displacements and each slab's far face, which DFT holds as they are. r²SCAN+rVV10 in our DFT code (PAW, 480 eV, dipole correction) relaxed up to 6 Å on each side of the interface, and the same atoms of each slab alone, for up to three pairs of endings. The values are those of the pair with the highest work of separation less the cost of its two cuts, which is the potential's less what the bare slabs gain in DFT. Band edges are those of the unstrained bulk crystals in HSE06, plus any spin–orbit shift from r²SCAN in VASP, lined up by the atoms' potentials in each slab's middle, and followed to the interface along any field there.", "check_against_measurements": {"summary": "The valence offsets were compared with published measurements on 103 pairs, whatever face was measured, and the conduction offsets on 40, many of them derived from measured gaps. They were 0.91 and 0.93 eV off (root mean square). Half of the valence offsets were within 0.38 eV, but 19 missed by over 1 eV, and the worst by 3.9 eV. Sorted afterwards, those with a face that is said to be made neutral by a partly filled plane, or with a warning of a field, did no better than predicting no change, and those with a gap of over 6 eV were about 1.2 eV off. The work and the dipole are unchecked. About a fifth of the library was added after this comparison: most of its magnets, ordered alloys and semimetals, every crystal of over 24 atoms, and those with Pr, Nd or a noble gas.", "properties": {"valence offset": {"bar": "missed, with a mean error in a change of 0.92 eV, against a bar of 0.35 and 1.76 for predicting no change", "least_change_taken_as_resolved": "0.95 eV"}, "conduction offset": {"bar": "missed, with a mean error in a change of 0.70 eV, against a bar of 0.35 and 1.42 for predicting no change", "least_change_taken_as_resolved": "0.95 eV"}}}, "warnings": ["Nothing tests how far the two crystals would react in time, or whether this interface could be grown. Other faces, endings or oxygen contents can give very different values."], "caution": "Some of these results are doubtful; see the notes after them.", "substrate": {"formula": "Cu3TaSe4", "space_group": "P-43m", "lattice_lengths_A": [5.619, 5.619, 5.619], "face": "(110)", "cells_in_the_ending": 1, "outer_planes_before_relaxing": "CuSe, CuTaSe₂ at 2.0 Å (the cut goes through a plane of Cu₂Se₂, and leaves it partly filled, with CuSe)", "on_the_relaxed_bare_face": "each element's outermost atom lies at a depth of 0.0 Å for Se, 1.8 Å for Ta and 1.9 Å for Cu", "hse06_gap_eV": 2.39, "r2scan_rvv10_gap_without_spin_orbit_coupling_eV": 1.74, "spin_orbit_coupling_included": true, "bare_ionisation_energy_eV": 6.53, "bare_electron_affinity_eV": 4.14}, "film": {"formula": "LaGaO3", "space_group": "Pnma", "lattice_lengths_A": [5.491, 7.771, 5.51], "face": "(100)", "cells_in_the_ending": 1, "outer_planes_before_relaxing": "O₂, La₂Ga₂O₂ at 1.5 Å, O₄ at 2.9 Å (the cut goes through a plane of O₄, and leaves it partly filled, with O₂)", "on_the_relaxed_bare_face": "each element's outermost atom lies at a depth of 0.0 Å for O, 0.9 Å for Ga and 1.0 Å for La", "note": "The lattice lengths are the unstrained crystal's, and the bare levels the strained film's.", "hse06_gap_eV": 5.5, "r2scan_rvv10_gap_without_spin_orbit_coupling_eV": 4.46, "spin_orbit_coupling_included": true, "bare_ionisation_energy_eV": 7.55, "bare_electron_affinity_eV": 2.04}, "fit": "1 cell of LaGaO₃(100) on 1 of Cu₃TaSe₄(110), with [001] along [001], in 44.7 Å² and 110 atoms; the film is strained by +2.3% and +2.0% in the plane and −1.5% along its normal", "values": {"valence_offset_eV": -2.64, "conduction_offset_eV": 0.46, "work_of_separation_J_per_m2": 0.99, "shortest_distance_across_A": 1.97, "interface_dipole_eV": -1.63, "alignment": "straddling (type I), with the lower conduction edge in Cu₃TaSe₄ and the higher valence edge in Cu₃TaSe₄"}, "standard_errors": {}, "definitions": {"valence_offset_eV": "The film's valence edge less the substrate's.", "conduction_offset_eV": "The film's conduction edge less the substrate's.", "work_of_separation_J_per_m2": "The energy to part the interface into two relaxed slabs, with the film still strained.", "shortest_distance_across_A": "The shortest distance between an atom of the substrate and one of the film.", "interface_dipole_eV": "How far joining raises the film's levels against the substrate's, from where a common vacuum level puts them."}, "search": ["the learned potential PET-MAD, with D3's dispersion, relaxed 48 placings of 2 pairs of endings, and has a work of separation of 1.02 J/m² for this one", "Cu₃TaSe₄ ends, before relaxing and in one cell of its face, in CuSe, CuTaSe₂ at 2.0 Å (the cut goes through a plane of Cu₂Se₂, and leaves it partly filled, with CuSe)", "LaGaO₃ ends, before relaxing and in one cell of its face, in O₂, La₂Ga₂O₂ at 1.5 Å, O₄ at 2.9 Å (the cut goes through a plane of O₄, and leaves it partly filled, with O₂)"], "other_endings": ["in the same DFT with LaGaO₃ ending in O₂, La₂Ga₂O₂ at 1.2 Å, O₄ at 2.6 Å (the cut goes through a plane of O₄, and leaves it partly filled, with O₂), which ranks 0.16 J/m² behind: valence offset −2.16 eV, conduction offset +0.95 eV, dipole −1.23 eV and work of separation 0.80 J/m², with a bare ionisation energy of 7.47 eV for LaGaO₃ and O–Cu nearest across (its joined cell's furthest atom, of Se, moved 0.53 Å; less sure, for a rearranged bare slab)"], "bonding": "shortest distance across 1.97 Å (O–Cu, the film's atom first); contacts within 1.17 times their covalent radii and 0.7 Å of both atoms' shortest: O–Cu 2.2 per nm² at 1.97 Å, O–Ta 2.2 per nm² at 1.97 Å, Ga–Se 2.2 per nm² at 2.50 Å, La–Se 6.7 per nm² at 3.11–3.42 Å, La–Cu 2.2 per nm² at 3.92 Å", "structure": {"cell_A": [[5.619, 0.0, 0.0], [0.0, 7.947, 0.0], [0.0, 0.0, 51.84]], "symbols": "Se Cu Cu Ta Se Se Se Cu Cu Se Cu Ta Se Se Se Cu Cu Se Cu Ta Se Se Se Cu Cu Se Cu Ta Se Se Se Cu Cu Se Cu Ta Se Se Cu Se O O La O Ga Ga O La O O O O La O Ga Ga O La O O O O La O Ga Ga O La O O O O La O Ga Ga O La O O O O La O Ga Ga O La O O O O La O Ga Ga O La O O O O La O Ga Ga O La O O", "substrate_atoms": 40, "positions_from_the_learned_potential_A": [[4.29, 4.2, 6.67], [3.06, 6.09, 7.17], [0.01, 4.0, 8.69], [2.81, 3.97, 8.64], [1.39, 6.02, 8.78], [1.41, 2.01, 8.62], [4.22, 0.0, 10.66], [2.75, 1.96, 10.64], [2.86, 5.93, 10.71], [4.2, 3.93, 10.65], [0.0, 0.0, 12.66], [2.81, 0.0, 12.66], [1.4, 2.0, 12.66], [1.4, 5.95, 12.66], [4.22, 3.97, 14.63], [2.81, 5.96, 14.64], [2.81, 1.99, 14.64], [4.22, 0.0, 14.66], [0.0, 3.97, 16.63], [2.81, 3.97, 16.63], [1.4, 5.97, 16.63], [1.4, 1.98, 16.63], [4.22, 0.0, 18.61], [2.81, 1.99, 18.62], [2.81, 5.96, 18.62], [4.22, 3.97, 18.63], [0.0, 0.0, 20.6], [2.81, 0.0, 20.6], [1.4, 2.0, 20.6], [1.4, 5.95, 20.6], [3.9, 3.97, 22.5], [2.78, 6.03, 22.63], [2.76, 1.93, 22.64], [4.27, 0.01, 22.59], [5.37, 2.96, 23.95], [2.51, 4.0, 24.8], [1.59, 6.29, 24.65], [1.51, 1.65, 24.62], [3.74, 6.57, 25.56], [4.71, 4.29, 25.86], [5.58, 3.87, 45.17], [1.78, 7.92, 45.13], [0.84, 5.8, 44.18], [3.68, 1.99, 44.17], [3.93, 3.86, 44.26], [3.3, 0.09, 44.12], [3.14, 5.54, 44.24], [0.7, 1.85, 44.06], [4.94, 7.6, 43.35], [4.73, 4.09, 42.58], [2.26, 0.16, 42.5], [1.91, 3.54, 42.71], [3.49, 5.87, 41.55], [0.19, 1.81, 41.44], [0.6, 3.86, 41.39], [0.68, 7.88, 41.35], [0.97, 5.92, 41.48], [3.4, 2.03, 41.36], [4.69, 7.53, 40.26], [4.76, 4.22, 40.09], [1.88, 0.21, 39.89], [1.89, 3.63, 39.88], [0.63, 5.89, 38.8], [3.84, 1.92, 38.74], [3.46, 3.9, 38.69], [3.46, 7.88, 38.69], [3.07, 5.89, 38.65], [0.67, 1.92, 38.59], [5.03, 7.6, 37.5], [5.03, 4.18, 37.5], [2.22, 0.21, 37.18], [2.22, 3.63, 37.18], [3.48, 5.89, 36.09], [0.26, 1.92, 36.03], [0.65, 3.9, 35.99], [0.65, 7.88, 35.99], [1.03, 5.89, 35.94], [3.44, 1.92, 35.89], [4.69, 7.6, 34.8], [4.7, 4.18, 34.8], [1.88, 0.21, 34.48], [1.89, 3.63, 34.48], [0.63, 5.89, 33.39], [3.84, 1.92, 33.33], [3.46, 3.9, 33.28], [3.46, 7.88, 33.28], [3.07, 5.89, 33.24], [0.67, 1.92, 33.18], [5.07, 7.6, 32.14], [4.95, 4.18, 31.99], [2.26, 0.19, 31.68], [2.15, 3.64, 31.85], [3.49, 5.88, 30.68], [0.31, 1.91, 30.64], [0.68, 3.92, 30.57], [0.64, 7.9, 30.6], [1.02, 5.93, 30.51], [3.47, 1.97, 30.53], [4.67, 7.66, 29.51], [4.91, 4.18, 29.17], [1.76, 0.23, 28.74], [2.0, 3.53, 29.24], [0.67, 6.0, 27.93], [3.81, 1.96, 28.04], [3.36, 3.96, 27.97], [3.54, 7.91, 28.0], [3.04, 5.91, 28.18], [0.55, 2.02, 27.7], [4.88, 7.65, 26.73], [1.87, 3.88, 26.67]], "relaxed_positions_A": [[4.29, 4.2, 6.67], [3.06, 6.09, 7.17], [0.01, 4.0, 8.69], [2.81, 3.97, 8.64], [1.39, 6.02, 8.78], [1.41, 2.01, 8.62], [4.22, 0.0, 10.66], [2.75, 1.96, 10.64], [2.86, 5.93, 10.71], [4.2, 3.93, 10.65], [0.0, 0.0, 12.66], [2.81, 0.0, 12.66], [1.4, 2.0, 12.66], [1.4, 5.95, 12.66], [4.22, 3.97, 14.63], [2.81, 5.96, 14.64], [2.81, 1.99, 14.64], [4.22, 0.0, 14.66], [0.0, 3.97, 16.63], [2.81, 3.97, 16.63], [1.4, 5.97, 16.63], [1.4, 1.98, 16.63], [4.22, 0.0, 18.61], [2.81, 1.99, 18.62], [2.81, 5.96, 18.62], [4.22, 3.97, 18.63], [0.0, 0.0, 20.6], [2.81, 0.0, 20.6], [1.4, 2.0, 20.6], [1.4, 5.95, 20.6], [3.94, 4.0, 22.53], [2.78, 6.04, 22.65], [2.78, 1.97, 22.63], [4.26, 0.02, 22.59], [5.33, 2.91, 23.97], [2.46, 3.98, 24.78], [1.58, 6.3, 24.67], [1.49, 1.63, 24.6], [3.74, 6.53, 25.6], [4.69, 4.27, 25.89], [5.57, 3.87, 45.19], [1.77, 7.92, 45.15], [0.84, 5.8, 44.2], [3.68, 2.0, 44.19], [3.92, 3.86, 44.28], [3.29, 0.09, 44.14], [3.14, 5.54, 44.26], [0.7, 1.85, 44.08], [4.94, 7.6, 43.37], [4.73, 4.09, 42.6], [2.25, 0.16, 42.52], [1.9, 3.54, 42.73], [3.49, 5.87, 41.57], [0.19, 1.81, 41.46], [0.59, 3.86, 41.41], [0.68, 7.88, 41.37], [0.97, 5.92, 41.5], [3.4, 2.03, 41.38], [4.69, 7.53, 40.28], [4.76, 4.22, 40.11], [1.88, 0.21, 39.91], [1.89, 3.63, 39.9], [0.63, 5.89, 38.81], [3.84, 1.92, 38.76], [3.46, 3.91, 38.71], [3.45, 7.88, 38.71], [3.07, 5.89, 38.67], [0.66, 1.92, 38.61], [5.03, 7.6, 37.52], [5.02, 4.18, 37.52], [2.22, 0.21, 37.2], [2.22, 3.63, 37.2], [3.47, 5.89, 36.11], [0.26, 1.92, 36.05], [0.65, 3.9, 36.01], [0.65, 7.88, 36.01], [1.03, 5.89, 35.96], [3.44, 1.92, 35.91], [4.69, 7.6, 34.82], [4.7, 4.19, 34.82], [1.88, 0.21, 34.5], [1.89, 3.63, 34.5], [0.63, 5.89, 33.41], [3.84, 1.92, 33.35], [3.46, 3.91, 33.3], [3.45, 7.88, 33.3], [3.07, 5.89, 33.26], [0.66, 1.92, 33.2], [5.07, 7.6, 32.17], [4.96, 4.18, 32.03], [2.26, 0.21, 31.71], [2.16, 3.63, 31.87], [3.48, 5.87, 30.7], [0.29, 1.91, 30.67], [0.67, 3.92, 30.59], [0.64, 7.9, 30.61], [1.04, 5.93, 30.55], [3.46, 1.96, 30.54], [4.67, 7.64, 29.54], [4.89, 4.2, 29.22], [1.76, 0.25, 28.78], [1.99, 3.54, 29.25], [0.66, 5.99, 27.95], [3.82, 1.94, 28.08], [3.36, 3.96, 27.98], [3.54, 7.9, 28.03], [3.02, 5.94, 28.22], [0.55, 2.01, 27.69], [4.88, 7.64, 26.77], [1.9, 3.87, 26.67]], "largest_force_eV_per_A": 0.02}, "notes_on_the_results": {"warnings": ["Cu₃TaSe₄'s bare levels, and so the dipole, are those of its partly filled plane, and may be far from a real surface's. So may the line-up, where the crystals hardly bond.", "LaGaO₃'s bare levels, and so the dipole, are those of its partly filled plane, and may be far from a real surface's. So may the line-up, where the crystals hardly bond.", "The joined cell has rearranged, moving an atom of Cu in Cu₃TaSe₄ by 1.5 Å, and another search could end elsewhere.", "Alone, the slab of Cu₃TaSe₄ has rearranged, moving an atom of Cu by 2.9 Å. Its bare levels are that slab's, and the work is measured against it."]}, "run_times": ["structure search with the learned potential PET-MAD and D3 (110 atoms): 553 s on 16 vCPUs (AMD EPYC).", "r²SCAN+rVV10 potentials and edges of a bulk crystal in our DFT code, 2 runs (8 to 20 atoms): 5 to 6 s each on 16 vCPUs (AMD EPYC).", "HSE06 band edges of a bulk crystal in our DFT code (8 atoms): 12 s on 16 vCPUs (AMD EPYC).", "HSE06 band edges of a bulk crystal in our DFT code (20 atoms): 12 s on 60 vCPUs (AMD EPYC).", "r²SCAN+rVV10 relaxation of a slab in our DFT code, 5 runs (40 to 110 atoms): 50 to 493 s each on 16 vCPUs (Intel Xeon).", "r²SCAN+rVV10 single point of a slab in our DFT code, 5 runs (40 to 110 atoms): 53 to 315 s each on 16 vCPUs (Intel Xeon)."]}